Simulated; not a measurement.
{"property": "cleavage", "host": "GaAs", "host_structure": "zinc-blende", "plane": "(3 1 0)", "series": ["The cleavage of zinc-blende GaAs", "The cleavage of zinc-blende crystals on (3 1 0)"], "definition": "The work of separation is the energy to part the crystal at a cut, per unit area, and so is the sum of the two new faces' energies. The rigid one moves the two sides apart with no atom relaxed, and the traction is its slope with the opening. The cut is the one with the lowest relaxed work that was found in the plane's own cell, and the lowest work also counts any wider cell that was searched. Griffith's toughness is the stress intensity at which a sharp mode-I crack on this plane releases the lowest work, by anisotropic elasticity in plane strain. It is given as a range over the directions of the crack's front. It leaves out lattice trapping and plastic flow, so a ductile metal's real toughness is far higher. The z axis is the plane's normal, so a slab's upper face is (3 1 0).", "method": "r²SCAN in VASP 6.6.1 (a patched build), on 42 atoms that are 18.8 Å thick, in a cell of 5.67 × 8.97 Å, with about 12.5 Å of vacuum once they're apart. The learned potential PET-MAD ranked 2 cuts of the plane's own cell, and searched the lowest for other forms, in 90 relaxations from shakes and bursts of heat. r²SCAN then relaxed the starts that are listed, and every value and structure here is DFT's. No atom was added or removed, and a reconstruction of a longer period would be missed. Proposed forms in which a layer peels off were left out, since in a metastable crystal they begin another phase. So were clean faces on which the search's heat or hard shakes had put an atom on another element's site, or sunk one metal below another, which takes diffusion. The slab's middle, with 10 of its atoms, was held as in the crystal. The rest was relaxed on 12 k-points, and the energy is on 32 k-points, with Gaussian smearing of 0.1 eV and, where its faces differ, a dipole correction. A relaxation had that only if the slab has a gap and its two vacuum levels differ by over 1 eV. The closed cell has the same points in the plane, and its cut was opened by lengthening its third vector, with fewer points along that as it opens. All values are from plane waves to 600 eV and the PAW datasets Ga_h and As_d. Stresses were corrected for the basis's Pulay stress. Moments, parallel on each face, were tried on the atoms that lose bonds, in the rigid cut and in any low slab with a gap under 0.6 eV. A magnetic state is given if it's over 4 meV lower, so where moments are just setting in, a traction can be too high by a few per cent of the peak. PBEsol and r²SCAN+rVV10 repeated the key energies, and the traction at r²SCAN's peak, as single points on its structures, strained to their own lattices, but for r²SCAN+rVV10, which is on r²SCAN's. HSE06 repeated the relaxed work on the unstrained structures and 6 k-points, with r²SCAN's change to the finer mesh added. The other functionals had the starting moments of r²SCAN's magnetic states, and tried no others. Bader's charges are from critic2. Neighbours are listed out to 3.00 Å, or to 1.22 times the nearest one's distance if that is more, and gaps are those on the k-mesh. There is no spin–orbit coupling, zero-point motion or temperature.", "known_errors": "On the cases calculated so far, the main method missed its check against published measurements, most of them taken from abstracts or at second hand: Griffith's toughness was off by 31% (0.18 MPa√m) at the median of 37 measured planes of brittle crystals, and too low in 25, and the order was right in 92% of the pairs whose measurements differ by over 30%. The plane of lowest toughness was one that is seen to cleave most readily in 36 of 47 crystals. In a sample of planes, a finer k-mesh or a thicker slab moved the work by under 1%, but by 3% where a face reconstructs deeply. Single points in a second code, our DFT code, on the same structures gave most works within 2%, and all within about 4%. With dispersion a slab still attracts its images: twice the vacuum raised such functionals' works by up to 0.013 J/m², which is 3% of a layered crystal's. A harder search of the wider cells was then added wherever a wider form competes, except in metallic elements, but such a plane may have a still lower one. The traction is that of the cut of the lowest rigid work, and on the learned potential another cut's peak is over 10% lower in 4% of planes.", "doubts": ["Some of these results are doubtful; see the notes after them."], "rigid_work_of_separation_J_per_m2": {"r2SCAN": 3.29, "PBEsol": 3.24, "r2SCAN+rVV10": 3.57}, "relaxed_work_of_separation_J_per_m2": {"r2SCAN": 2.23, "PBEsol": 2.01, "r2SCAN+rVV10": 2.51, "HSE06": 2.09}, "agreement_on_the_relaxed_work": "The methods span 0.5 J/m², or 23% of their mean size.", "peak_traction_GPa": {"r2SCAN": 21.5, "PBEsol": 20.4, "r2SCAN+rVV10": 22.1}, "agreement_on_the_traction": "The methods span 1.7 GPa, or 8% of their mean size.", "opening_at_the_peak_r2SCAN_ang": 0.8, "cut": {"bonds_broken_in_the_cell": "6 Ga–As of 2.46 Å", "outermost_atoms": "1 Ga + 1 As on both faces", "gap_between_its_atomic_planes_ang": 0.9, "bonds_broken_per_nm2": 11.8, "rigid_work_per_broken_bond_r2SCAN_eV": 1.74}, "perfect_crystal_r2SCAN": {"space_group": "F-43m (216)", "conventional_cell_to_which_the_indices_refer": {"a_ang": 5.67}, "gap_eV": 0.91, "atoms": [{"element": "Ga", "neighbours_ang": "4 As at 2.455", "bader_charge_e": 0.75}, {"element": "As", "neighbours_ang": "4 Ga at 2.455", "bader_charge_e": -0.75}]}, "rigid_opening_r2SCAN": {"columns": ["opening_ang", "energy_J_per_m2", "traction_GPa", "gap_eV", "largest_moment_muB"], "rows": ["0 | 0.0 | 0.04 | 0.91 | –", "0.15 | 0.066 | 8.4 | 0.82 | –", "0.3 | 0.242 | 14.5 | 0.74 | –", "0.45 | 0.488 | 18.3 | 0.64 | –", "0.6 | 0.782 | 20.7 | 0.53 | –", "0.8 | 1.206 | 21.5 | 0.37 | –", "1.05 | 1.733 | 20.3 | 0.18 | –", "1.4 | 2.381 | 16.3 | 0.0 | –", "1.9 | 2.931 | 5.76 | 0.16 | 0.41", "2.6 | 3.155 | 1.81 | 0.25 | 0.45", "3.6 | 3.253 | 0.46 | 0.18 | 0.47", "apart | 3.288 | – | 0.14 | 0.48"]}, "starts_on_the_coarser_mesh_r2SCAN": [{"start": "the rigid cut", "cut": {"bonds_broken_in_the_cell": "6 Ga–As of 2.46 Å", "outermost_atoms": "1 As on the upper face and 1 Ga on the lower", "shape": "it shares one atomic plane's atoms between the sides"}, "ended": "unconverged"}, {"start": "the rigid cut", "work_J_per_m2": 2.23, "ended": "as the one given"}, {"start": "a shake of the best", "work_J_per_m2": 2.23}], "relaxed_slab_r2SCAN": {"slab_gap_eV": 0.97, "ionisation_energy_of_the_highest_filled_level_which_may_be_a_surface_state_eV": 4.91, "outermost_atoms_of_either_face": [{"element": "As", "depth_ang": 0.0, "moved_outwards_ang": -0.07, "moved_sideways_ang": 0.79, "neighbours_ang": "1 Ga at 2.450, 1 Ga at 2.558, 1 As at 2.589", "bader_charge_e": -0.34}, {"element": "Ga", "depth_ang": 0.2, "moved_outwards_ang": -0.27, "moved_sideways_ang": 1.26, "neighbours_ang": "1 As at 2.793, 1 As at 2.869, 1 Ga at 3.220, 1 Ga at 3.387", "bader_charge_e": 0.45}, {"element": "As", "depth_ang": 0.65, "moved_outwards_ang": 0.17, "moved_sideways_ang": 0.62, "neighbours_ang": "2 Ga at 2.513, 1 As at 2.589, 1 Ga at 2.793", "bader_charge_e": -0.53}, {"element": "Ga", "depth_ang": 1.2, "moved_outwards_ang": -0.37, "moved_sideways_ang": 0.45, "neighbours_ang": "1 As at 2.427, 1 As at 2.450, 1 As at 2.483", "bader_charge_e": 0.59}, {"element": "As", "depth_ang": 1.54, "moved_outwards_ang": 0.19, "moved_sideways_ang": 0.1, "neighbours_ang": "2 Ga at 2.482, 1 Ga at 2.551, 1 Ga at 2.869", "bader_charge_e": -0.74}], "structure": {"cell_ang": [[5.67, 0.0, 0.0], [0.0, 8.965, 0.0], [0.0, 0.0, 30.4]], "atoms_ang": ["Ga 4.014 3.131 6.523", "As -4.782 -1.207 6.320", "Ga 5.980 5.702 7.521", "As -0.985 0.457 6.974", "Ga 8.465 8.116 7.986", "As 1.509 3.554 7.855", "Ga 11.379 10.704 8.881", "As 4.112 6.239 8.976", "Ga 14.092 13.354 9.832", "As 7.153 8.997 9.878", "Ga 16.990 16.160 10.705", "As 9.939 11.622 10.691", "Ga 19.877 18.831 11.665", "As 12.736 14.347 11.620", "Ga 22.667 21.514 12.508", "As 15.605 17.028 12.536", "Ga 25.515 24.206 13.422", "As 18.428 19.723 13.422", "Ga 28.350 26.895 14.319", "As 21.262 22.413 14.319", "Ga 31.185 29.585 15.215", "As 24.098 25.102 15.215", "Ga 34.020 32.274 16.112", "As 26.932 27.792 16.112", "Ga 36.855 34.964 17.008", "As 29.768 30.481 17.008", "Ga 39.677 37.656 17.922", "As 32.615 33.177 17.894", "Ga 42.557 40.338 18.765", "As 35.416 35.857 18.810", "Ga 45.340 43.009 19.726", "As 38.289 38.583 19.739", "Ga 48.112 45.815 20.598", "As 41.173 41.208 20.552", "Ga 51.069 48.465 21.549", "As 43.802 43.965 21.454", "Ga 53.825 51.053 22.444", "As 46.869 46.651 22.575", "Ga 57.010 53.467 22.909", "As 50.045 49.747 23.456", "Ga 60.714 56.039 23.907", "As 51.918 51.411 24.110"]}}, "notes_on_the_results": {"doubts": ["A trial of moments didn't converge, so a lower magnetic state may have been missed.", "One of the structures that were tried didn't converge, or ran out of time, so a lower one may have been missed.", "r²SCAN gave no result in the wider cells, so a reconstruction may have been missed. Our computing time ended before its runs did.", "A form in a wider cell had already reached a work about 21% lower, on the coarser mesh. So the relaxed work isn't this plane's lowest, and no toughness is given."]}, "run_times": ["r²SCAN relaxation of the crystal, in VASP (2 atoms): 220 s on 16 vCPUs (AMD EPYC).", "a search of cuts and their faces on the learned potential PET-MAD (42 atoms): 371 s on 16 vCPUs (Intel Xeon).", "r²SCAN relaxation of a slab, in VASP, 13 runs (42 to 84 atoms): 3,120 to 32,763 s each on 32 vCPUs (AMD EPYC, Intel Xeon).", "r²SCAN relaxation of a slab, from a shake, in VASP (42 atoms): 14,915 s on 32 vCPUs (AMD EPYC).", "r²SCAN single point of a slab, in VASP, 5 runs (42 atoms): 1,556 to 11,037 s each on 32 vCPUs (AMD EPYC, Intel Xeon).", "r²SCAN single point of the closed cell, in VASP, 2 runs (42 atoms): 904 to 1,275 s each on 32 vCPUs (Intel Xeon).", "r²SCAN single point of a partly opened cut, in VASP, 10 runs (42 atoms): 2,119 to 28,829 s each on 32 vCPUs (AMD EPYC, Intel Xeon).", "PBEsol relaxation of the crystal, in VASP (2 atoms): 32 s on 16 vCPUs (AMD EPYC).", "PBEsol single point of the closed cell, in VASP (42 atoms): 597 s on 32 vCPUs (Intel Xeon).", "PBEsol single point of a slab, in VASP, 3 runs (42 atoms): 1,460 to 10,253 s each on 32 vCPUs (Intel Xeon).", "PBEsol single point of a partly opened cut, in VASP (42 atoms): 1,041 s on 32 vCPUs (AMD EPYC).", "r²SCAN+rVV10 single point of the closed cell, in VASP (42 atoms): 1,600 s on 32 vCPUs (AMD EPYC).", "r²SCAN+rVV10 single point of a slab, in VASP, 2 runs (42 atoms): 3,092 to 6,848 s each on 32 vCPUs (AMD EPYC).", "r²SCAN+rVV10 single point of a partly opened cut, in VASP (42 atoms): 2,402 s on 32 vCPUs (Intel Xeon).", "HSE06 single point of the closed cell, in VASP (42 atoms): 9,210 s on 32 vCPUs (AMD EPYC).", "HSE06 single point of a slab, in VASP (42 atoms): 11,248 s on 32 vCPUs (AMD EPYC).", "a search of faces in a wider cell on the learned potential PET-MAD, 6 runs (84 atoms): 2,309 to 7,146 s each on 16 vCPUs (AMD EPYC).", "r²SCAN trial of moments, in VASP (84 atoms): 27,753 s on 32 vCPUs (AMD EPYC).", "r²SCAN phonons and stiffness of the unstrained crystal, in VASP (32 atoms): 3,883 s on 32 vCPUs (AMD EPYC)."]}